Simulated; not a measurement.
{"series": "Adsorption of compounds of Ti on Si₀.₅Ge₀.₅(100), with OH on each dimer's Si and H on its Ge, on alternate sides of the row", "what_changes": "the ligands", "about": "These values are gathered from the members' own records, and the series may have further members that aren't given here. A pair of members is compared in the methods that have both. The methods disagree on it if two put it in opposite orders, each by more than any stated margin, and it's otherwise too close to tell if one is within that margin. Signs are counted likewise. A percentage is null where the mean size is within the margin. Agreement between methods doesn't show that they're right.", "quantities": [{"quantity": "adsorption energy, in eV", "methods_and_checks": ["Plane-wave PAW DFT, with one adsorbate in a periodic slab's cell. A learned potential proposed the poses, r²SCAN+rVV10 relaxed the best, and the other functionals took its lowest structure, which they relaxed again on metals and left as it was elsewhere, so another form may be lower in them. Each value is for the lowest structure found in which the adsorbate stays whole, counted from the clean slab and the free adsorbate, and is negative for binding. A member that reacted in every start, or in effect in its lowest structure, is missing. Reactions weren't searched for and no barrier was calculated, so a member with no remark on a lower product may be only metastable too. Members can also differ in their cell, as each one's coverage shows, and unlike surfaces in their slab's thickness and in how fully they're ended."], "members": [{"member": "TiCl4", "note": "0.8 per nm²; Ti bonded to the surface's O at 2.18 Å, hydrogen-bonded; its class is unchecked against measurements", "r²SCAN+rVV10": -0.89, "rev-vdW-DF2": -0.76, "RPBE-D3": -0.74, "HSE06-D3": -1.02, "ωB97M-V": -0.96}, {"member": "Ti(NMe2)4", "note": "0.8 per nm²; hydrogen-bonded; its class is unchecked against measurements", "r²SCAN+rVV10": -1.05, "rev-vdW-DF2": -0.91, "RPBE-D3": -1.01, "HSE06-D3": -1.05, "ωB97M-V": -1.03}, {"member": "Ti(OiPr)4", "note": "0.4 per nm²; hydrogen-bonded; its class is unchecked against measurements", "r²SCAN+rVV10": -1.3, "rev-vdW-DF2": -1.19, "RPBE-D3": -1.2, "HSE06-D3": -1.36, "ωB97M-V": -1.33}], "agreement": {"margin": 0.05, "all methods": {"on_each_member's_sign": {"agree": 3, "disagree": 0}, "on_each_pair's_order": {"agree": 2, "disagree": 0, "too_close_to_tell": 1}}, "rev-vdW-DF2 against r²SCAN+rVV10": {"on_each_member's_sign": {"agree": 3, "disagree": 0}, "on_each_pair's_order": {"agree": 3, "disagree": 0}, "mean_difference": 0.127, "mean_absolute_difference_as_percent_of_the_mean_size": 11.7, "mean_absolute_difference_in_changes_between_members_as_percent_of_their_mean_size": 7.3}, "RPBE-D3 against r²SCAN+rVV10": {"on_each_member's_sign": {"agree": 3, "disagree": 0}, "on_each_pair's_order": {"agree": 3, "disagree": 0}, "mean_difference": 0.0967, "mean_absolute_difference_as_percent_of_the_mean_size": 9.0, "mean_absolute_difference_in_changes_between_members_as_percent_of_their_mean_size": 26.8}, "HSE06-D3 against r²SCAN+rVV10": {"on_each_member's_sign": {"agree": 3, "disagree": 0}, "on_each_pair's_order": {"agree": 2, "disagree": 0, "too_close_to_tell": 1}, "mean_difference": -0.0633, "mean_absolute_difference_as_percent_of_the_mean_size": 5.9, "mean_absolute_difference_in_changes_between_members_as_percent_of_their_mean_size": 31.7}, "ωB97M-V against r²SCAN+rVV10": {"on_each_member's_sign": {"agree": 3, "disagree": 0}, "on_each_pair's_order": {"agree": 3, "disagree": 0}, "mean_difference": -0.0267, "mean_absolute_difference_as_percent_of_the_mean_size": 3.7, "mean_absolute_difference_in_changes_between_members_as_percent_of_their_mean_size": 22.0}}}]}